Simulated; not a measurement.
{"material": "I-43m Pd₁₆S₇(110) on F-43m BP(110)", "family": "metals on semiconductors and insulators", "design": {"substrate": "BP", "film": "Pd16S7", "fit": 1}, "method": "One abrupt interface between two stoichiometric slabs in vacuum, at 0 K, with the film strained to the substrate. Indices are on the axes of each space group's standard setting. Each crystal was relaxed beforehand in r²SCAN+rVV10 in VASP. The learned potential PET-MAD ranked its faces and endings, and with D3 chose the arrangement, and but for magnetic metals and some other magnets set the film's thinning and inner displacements and each slab's far face, which DFT holds as they are. r²SCAN+rVV10 in our DFT code (PAW, 480 eV, dipole correction) relaxed up to 6 Å on each side of the interface, and the same atoms of each slab alone, for up to three pairs of endings. The values are those of the pair with the highest work of separation less the cost of its two cuts, which is the potential's less what the bare slabs gain in DFT. Band edges are those of the unstrained bulk crystals in HSE06, plus any spin–orbit shift from r²SCAN in VASP, lined up by the atoms' potentials in each slab's middle, and followed to the interface along any field there.", "check_against_measurements": {"summary": "The barriers were compared with published measurements on 249 pairs, whatever face was measured and with a pair's two barriers related by its measured gap, and were 0.45 eV off for electrons and 0.53 for holes (root mean square), with the largest misses on wide gaps. Their differences between two substrates under one metal beat predicting none, though for electrons only narrowly without the gaps of over 5 eV, but those between two metals on one substrate didn't: they were 0.44 eV off against 0.38, though 70% of those measured at 0.2 eV or more had the right sign. The works were compared with those of 62 pairs, mostly from liquid drops on ceramics or glass and then raised by 28% (the median by which the solid metals' calculated surface energies exceed their liquids' measured surface tensions), and were 0.76 J/m² too high on average, most of all on nitrides, SiC and diamond, and their differences were worse than predicting none (1.04 against 0.54 J/m²). The dipole is unchecked. Where two metals' barriers were calculated to differ by 0.65 eV or more, the measured difference was typically a third of that, so a ranking of metals is the calculation's, and may not hold in real contacts. The 25 electron barriers that were calculated at 0.6 eV or less, with 1.5 eV or more for holes, were 0.5 eV too low on average. About a fifth of the library was added after this comparison: most of its magnets, ordered alloys and semimetals, every crystal of over 24 atoms, and those with Pr, Nd or a noble gas. Eleven electron barriers with those metals, seven of them Cr's, were then 0.77 eV off, or 0.43 without Cr on BN, which was 2.2 eV too low. Three more were stopped unfinished.", "properties": {"electron barrier": {"bar": "missed, with an error in a change of substrate of 0.63 eV, against a bar of 0.40 and 1.31 for predicting no change", "least_change_taken_as_resolved": "0.65 eV"}, "hole barrier": {"bar": "missed, with an error in a change of substrate of 0.80 eV, against a bar of 0.40 and 1.71 for predicting no change", "least_change_taken_as_resolved": "0.8 eV"}}, "failed": {"a barrier's change between two metals on one substrate": "an error of 0.44 eV, against a bar of 0.40 and 0.38 for predicting no change", "work of separation": "an error in a change of 1.04 J/m², against a bar of 0.45 and 0.54 for predicting no change"}}, "known_limit": "Against measurements of liquid metals on crystals with a gap, this method's works of separation did worse than predicting no change. They are those of ideal, clean faces, and can be many times the measured ones, above all on diamond, SiC and nitrides. Our DFT code often warns that a k-mesh, which is shifted off Γ, lacks the crystal's symmetry. For 107 bulk crystals with that warning, the HSE06 gaps were within 0.1 eV of VASP's. Its effect on the slabs is untested.", "warnings": ["Nothing tests how far the two crystals would react in time, or whether this interface could be grown. Other faces, endings or oxygen contents can give very different values."], "substrate": {"formula": "BP", "space_group": "F-43m", "lattice_lengths_A": [4.527, 4.527, 4.527], "face": "(110)", "cells_in_the_ending": 1, "outer_planes_before_relaxing": "BP, BP at 1.6 Å", "on_the_relaxed_bare_face": "each element's outermost atom lies at a depth of 0.0 Å for P and 0.5 Å for B", "hse06_gap_eV": 1.95, "r2scan_rvv10_gap_without_spin_orbit_coupling_eV": 1.38, "spin_orbit_coupling_included": false, "bare_ionisation_energy_eV": 6.09, "bare_electron_affinity_eV": 4.14}, "film": {"formula": "Pd16S7", "space_group": "I-43m", "lattice_lengths_A": [8.956, 8.956, 8.956], "face": "(110)", "cells_in_the_ending": 1, "outer_planes_before_relaxing": "Pd₃, PdS at 0.6 Å, Pd₂ at 1.1 Å, S₂ at 1.7 Å", "on_the_relaxed_bare_face": "each element's outermost atom lies at a depth of 0.0 Å for Pd and 0.2 Å for S", "note": "The lattice lengths are the unstrained crystal's, and the bare levels the strained film's.", "bare_work_function_eV": 4.9}, "fit": "1 cell of Pd₁₆S₇(110) on 4 of BP(110), with [1-1-1] along [1-1-1], in 58.0 Å² and 158 atoms; the film is strained by +1.1% and +1.1% in the plane and −1.1% along its normal", "values": {"electron_barrier_eV": 1.38, "hole_barrier_eV": 0.57, "work_of_separation_J_per_m2": 2.85, "shortest_distance_across_A": 1.97, "interface_dipole_eV": -0.62}, "standard_errors": {}, "definitions": {"electron_barrier_eV": "The substrate's conduction edge less the Fermi level.", "hole_barrier_eV": "The Fermi level less the substrate's valence edge.", "work_of_separation_J_per_m2": "The energy to part the interface into two relaxed slabs, with the film still strained.", "shortest_distance_across_A": "The shortest distance between an atom of the substrate and one of the film.", "interface_dipole_eV": "How far joining raises the film's levels against the substrate's, from where a common vacuum level puts them."}, "search": ["the learned potential PET-MAD, with D3's dispersion, relaxed 32 placings of 2 pairs of endings, and has a work of separation of 2.85 J/m² for this one", "BP ends, before relaxing and in one cell of its face, in BP, BP at 1.6 Å", "Pd₁₆S₇ ends, before relaxing and in one cell of its face, in Pd₃, PdS at 0.6 Å, Pd₂ at 1.1 Å, S₂ at 1.7 Å"], "other_endings": ["in the same DFT with Pd₁₆S₇ ending in Pd₄S₃, Pd₃ at 1.5 Å, PdS at 2.1 Å, Pd₂ at 2.6 Å, which ranks 0.23 J/m² behind: electron barrier 1.11 eV, hole barrier 0.84 eV, dipole +0.18 eV and work of separation 2.61 J/m², with a bare work function of 5.43 eV for Pd₁₆S₇ and S–B nearest across (its joined cell's furthest atom, of Pd, moved 0.18 Å; less sure, for a rearranged bare slab)"], "bonding": "shortest distance across 1.97 Å (S–B, the film's atom first); contacts within 1.17 times their covalent radii and 0.7 Å of both atoms' shortest: S–B 1.7 per nm² at 1.97 Å, Pd–B 6.9 per nm² at 2.14–2.21 Å, Pd–P 10.4 per nm² at 2.36–2.50 Å", "structure": {"cell_A": [[6.402, 4.527, 0.0], [-6.402, 4.527, 0.0], [0.0, 0.0, 48.0]], "symbols": "B P B P B P B P B P B P B P B P B P B P B P B P B P B P B P B P B P B P B P B P B P B P B P B P B P B P B P B P B P B P B P B P B P B P B P B P B P B P B P B P B P B P B P B P B P B P B P B P B P B P B P B P B P B P B P B P Pd Pd Pd Pd S S S Pd Pd Pd S Pd Pd Pd S S Pd Pd Pd S Pd Pd Pd Pd Pd Pd Pd S S S Pd Pd Pd S Pd Pd Pd S S Pd Pd Pd S Pd Pd Pd", "substrate_atoms": 112, "positions_from_the_learned_potential_A": [[-1.6, 6.56, 7.63], [-3.2, 5.61, 7.16], [-3.2, 4.53, 8.88], [4.8, 3.43, 8.9], [-1.6, 6.79, 10.51], [-3.2, 5.66, 10.5], [-3.2, 4.53, 12.1], [-1.6, 7.92, 12.1], [-1.6, 6.79, 13.7], [-3.2, 5.66, 13.7], [-3.2, 4.53, 15.3], [4.8, 3.4, 15.3], [-1.6, 6.79, 16.9], [-3.2, 5.66, 16.9], [-3.2, 4.53, 18.51], [-1.6, 7.92, 18.51], [-1.6, 6.79, 20.11], [-3.2, 5.66, 20.11], [-3.2, 4.53, 21.71], [4.8, 3.4, 21.71], [-1.6, 6.79, 23.3], [-3.2, 5.66, 23.31], [-3.2, 4.54, 24.92], [4.8, 3.4, 24.89], [-1.59, 6.81, 26.47], [-3.2, 5.7, 26.52], [-3.2, 4.47, 28.01], [-1.5, 7.86, 28.13], [1.6, 2.03, 7.63], [0.0, 1.09, 7.16], [0.0, 0.0, 8.88], [1.6, 3.43, 8.9], [1.6, 2.26, 10.51], [0.0, 1.13, 10.5], [0.0, 0.0, 12.1], [1.6, 3.4, 12.1], [1.6, 2.26, 13.7], [0.0, 1.13, 13.7], [0.0, 0.0, 15.3], [1.6, 3.4, 15.3], [1.6, 2.26, 16.9], [0.0, 1.13, 16.9], [0.0, 0.0, 18.51], [1.6, 3.4, 18.51], [1.6, 2.26, 20.11], [0.0, 1.13, 20.11], [0.0, 0.0, 21.71], [1.6, 3.4, 21.71], [1.6, 2.26, 23.3], [0.0, 1.13, 23.3], [-0.0, 9.05, 24.89], [1.6, 3.4, 24.89], [1.58, 2.28, 26.48], [-0.0, 1.14, 26.48], [-6.36, 4.54, 28.03], [1.49, 3.34, 28.13], [1.6, 6.56, 7.63], [0.0, 5.61, 7.16], [0.0, 4.53, 8.88], [-4.8, 3.43, 8.9], [1.6, 6.79, 10.51], [0.0, 5.66, 10.5], [0.0, 4.53, 12.1], [1.6, 7.92, 12.1], [1.6, 6.79, 13.7], [-0.0, 5.66, 13.7], [0.0, 4.53, 15.3], [-4.8, 3.4, 15.3], [1.6, 6.79, 16.9], [-0.0, 5.66, 16.9], [0.0, 4.53, 18.51], [1.6, 7.92, 18.51], [1.6, 6.79, 20.11], [-0.0, 5.66, 20.11], [0.0, 4.53, 21.71], [-4.8, 3.4, 21.71], [1.6, 6.79, 23.31], [-0.0, 5.66, 23.3], [0.0, 4.52, 24.89], [-4.79, 3.39, 24.92], [1.6, 6.75, 26.52], [-0.0, 5.66, 26.47], [-0.05, 4.54, 28.03], [-4.8, 3.43, 28.09], [-1.6, 2.03, 7.63], [3.2, 5.61, 7.16], [3.2, 4.53, 8.88], [-1.6, 3.43, 8.9], [-1.6, 2.26, 10.51], [3.2, 5.66, 10.5], [3.2, 4.53, 12.1], [-1.6, 3.4, 12.1], [-1.6, 2.26, 13.7], [3.2, 5.66, 13.7], [3.2, 4.53, 15.3], [-1.6, 3.4, 15.3], [-1.6, 2.26, 16.9], [3.2, 5.66, 16.9], [3.2, 4.53, 18.51], [-1.6, 3.4, 18.51], [-1.6, 2.26, 20.11], [3.2, 5.66, 20.11], [3.2, 4.53, 21.71], [-1.6, 3.4, 21.71], [-1.6, 2.26, 23.31], [3.2, 5.66, 23.31], [3.2, 4.52, 24.91], [-1.61, 3.39, 24.92], [-1.61, 2.23, 26.52], [3.2, 5.63, 26.54], [3.2, 4.5, 28.15], [-1.6, 3.43, 28.09], [4.6, 4.43, 39.48], [1.79, 4.45, 39.44], [-1.16, 3.52, 40.4], [1.07, 8.07, 40.38], [-3.25, 4.4, 40.53], [0.96, 2.77, 40.78], [-1.02, 7.27, 40.84], [-3.23, 6.74, 40.34], [-0.57, 5.85, 39.08], [0.53, 1.32, 39.04], [3.22, 5.91, 38.41], [-3.21, 4.95, 38.25], [-1.53, 2.87, 37.82], [1.53, 7.38, 37.83], [-0.1, 8.89, 37.41], [0.1, 4.38, 37.45], [1.68, 2.81, 36.85], [-1.68, 7.33, 36.85], [3.21, 5.15, 36.28], [-3.2, 5.75, 36.12], [0.53, 5.84, 35.79], [-0.52, 1.35, 35.77], [-3.22, 3.28, 35.64], [-1.68, 5.38, 34.24], [-4.72, 5.37, 34.24], [-1.04, 8.08, 34.29], [1.03, 3.55, 34.29], [3.2, 4.28, 34.18], [1.2, 7.41, 34.2], [-1.21, 2.9, 34.18], [-3.21, 3.17, 32.63], [-0.58, 1.27, 32.65], [0.57, 5.79, 32.65], [-3.2, 5.69, 32.35], [3.2, 4.99, 32.05], [-1.57, 7.26, 31.77], [1.57, 2.74, 31.77], [-0.05, 4.23, 31.08], [0.05, 8.75, 31.08], [1.59, 7.17, 30.31], [-1.6, 2.64, 30.31], [-3.2, 4.86, 30.11], [3.2, 5.6, 29.79], [0.66, 1.38, 29.57], [-0.67, 5.91, 29.57], [3.2, 2.93, 29.72]], "relaxed_positions_A": [[-1.6, 6.56, 7.63], [-3.2, 5.61, 7.16], [-3.2, 4.53, 8.88], [4.8, 3.43, 8.9], [-1.6, 6.79, 10.51], [-3.2, 5.66, 10.5], [-3.2, 4.53, 12.1], [-1.6, 7.92, 12.1], [-1.6, 6.79, 13.7], [-3.2, 5.66, 13.7], [-3.2, 4.53, 15.3], [4.8, 3.4, 15.3], [-1.6, 6.79, 16.9], [-3.2, 5.66, 16.9], [-3.2, 4.53, 18.51], [-1.6, 7.92, 18.51], [-1.6, 6.79, 20.11], [-3.2, 5.66, 20.11], [-3.2, 4.53, 21.71], [4.8, 3.4, 21.71], [-1.6, 6.79, 23.3], [-3.2, 5.66, 23.31], [-3.2, 4.54, 24.93], [4.8, 3.4, 24.89], [-1.59, 6.82, 26.48], [-3.2, 5.71, 26.53], [-3.2, 4.48, 28.02], [-1.49, 7.86, 28.14], [1.6, 2.03, 7.63], [0.0, 1.09, 7.16], [0.0, 0.0, 8.88], [1.6, 3.43, 8.9], [1.6, 2.26, 10.51], [0.0, 1.13, 10.5], [0.0, 0.0, 12.1], [1.6, 3.4, 12.1], [1.6, 2.26, 13.7], [0.0, 1.13, 13.7], [0.0, 0.0, 15.3], [1.6, 3.4, 15.3], [1.6, 2.26, 16.9], [0.0, 1.13, 16.9], [0.0, 0.0, 18.51], [1.6, 3.4, 18.51], [1.6, 2.26, 20.11], [0.0, 1.13, 20.11], [0.0, 0.0, 21.71], [1.6, 3.4, 21.71], [1.6, 2.26, 23.3], [0.0, 1.13, 23.3], [0.0, 9.04, 24.89], [1.6, 3.4, 24.89], [1.59, 2.29, 26.48], [0.01, 1.14, 26.48], [-6.35, 4.53, 28.04], [1.49, 3.33, 28.14], [1.6, 6.56, 7.63], [0.0, 5.61, 7.16], [0.0, 4.53, 8.88], [-4.8, 3.43, 8.9], [1.6, 6.79, 10.51], [0.0, 5.66, 10.5], [0.0, 4.53, 12.1], [1.6, 7.92, 12.1], [1.6, 6.79, 13.7], [0.0, 5.66, 13.7], [0.0, 4.53, 15.3], [-4.8, 3.4, 15.3], [1.6, 6.79, 16.9], [0.0, 5.66, 16.9], [0.0, 4.53, 18.51], [1.6, 7.92, 18.51], [1.6, 6.79, 20.11], [0.0, 5.66, 20.11], [0.0, 4.53, 21.71], [-4.8, 3.4, 21.71], [1.6, 6.79, 23.32], [-0.0, 5.66, 23.3], [-0.0, 4.52, 24.89], [-4.79, 3.39, 24.93], [1.61, 6.74, 26.53], [-0.01, 5.66, 26.48], [-0.05, 4.53, 28.04], [-4.8, 3.42, 28.1], [-1.6, 2.03, 7.63], [3.2, 5.61, 7.16], [3.2, 4.53, 8.88], [-1.6, 3.43, 8.9], [-1.6, 2.26, 10.51], [3.2, 5.66, 10.5], [3.2, 4.53, 12.1], [-1.6, 3.4, 12.1], [-1.6, 2.26, 13.7], [3.2, 5.66, 13.7], [3.2, 4.53, 15.3], [-1.6, 3.4, 15.3], [-1.6, 2.26, 16.9], [3.2, 5.66, 16.9], [3.2, 4.53, 18.51], [-1.6, 3.4, 18.51], [-1.6, 2.26, 20.11], [3.2, 5.66, 20.11], [3.2, 4.53, 21.71], [-1.6, 3.4, 21.71], [-1.6, 2.26, 23.32], [3.2, 5.66, 23.32], [3.2, 4.51, 24.91], [-1.61, 3.39, 24.93], [-1.61, 2.22, 26.53], [3.2, 5.61, 26.54], [3.2, 4.48, 28.16], [-1.61, 3.42, 28.1], [4.6, 4.42, 39.48], [1.79, 4.44, 39.44], [-1.16, 3.51, 40.39], [1.07, 8.06, 40.38], [-3.24, 4.39, 40.53], [0.96, 2.77, 40.78], [-1.01, 7.26, 40.84], [-3.22, 6.73, 40.33], [-0.57, 5.84, 39.07], [0.53, 1.32, 39.04], [3.22, 5.9, 38.4], [-3.21, 4.95, 38.25], [-1.52, 2.86, 37.82], [1.53, 7.37, 37.83], [-0.09, 8.89, 37.4], [0.11, 4.37, 37.44], [1.68, 2.8, 36.85], [-1.67, 7.32, 36.84], [3.21, 5.14, 36.28], [-3.2, 5.75, 36.11], [0.53, 5.84, 35.79], [-0.52, 1.34, 35.77], [-3.21, 3.27, 35.64], [-1.73, 5.38, 34.23], [-4.67, 5.38, 34.22], [-1.03, 8.1, 34.29], [1.03, 3.56, 34.28], [3.2, 4.33, 34.18], [1.18, 7.4, 34.2], [-1.19, 2.89, 34.19], [-3.21, 3.23, 32.68], [-0.55, 1.27, 32.67], [0.55, 5.79, 32.67], [-3.2, 5.77, 32.33], [3.2, 5.01, 32.01], [-1.54, 7.29, 31.78], [1.54, 2.77, 31.77], [-0.05, 4.27, 31.04], [0.05, 8.79, 31.05], [1.59, 7.14, 30.33], [-1.6, 2.62, 30.33], [-3.2, 4.81, 30.13], [3.2, 5.6, 29.78], [0.68, 1.42, 29.53], [-0.68, 5.95, 29.53], [3.2, 2.93, 29.73]], "largest_force_eV_per_A": 0.018}, "run_times": ["structure search with the learned potential PET-MAD and D3 (158 atoms): 352 s on 16 vCPUs (AMD EPYC).", "r²SCAN+rVV10 potentials and edges of a bulk crystal in our DFT code (2 atoms): 6 s on 16 vCPUs (Intel Xeon).", "HSE06 band edges of a bulk crystal in our DFT code (2 atoms): 7 s on 16 vCPUs (Intel Xeon).", "r²SCAN+rVV10 relaxation of a slab in our DFT code, 5 runs (46 to 158 atoms): 53 to 379 s each on 16 vCPUs (Intel Xeon).", "r²SCAN+rVV10 single point of a slab in our DFT code, 5 runs (46 to 158 atoms): 73 to 325 s each on 16 vCPUs (Intel Xeon)."]}